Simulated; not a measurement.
{"series": "Pairs of Cl on a site of C with a defect on a site of Si in 4H-SiC, at the charge -1", "what_changes": "the partner", "about": "These values are gathered from the members' own records, and the series may have further members that aren't given here. A pair of members is compared in the methods that have both. The methods disagree on it if two put it in opposite orders, each by more than any stated margin, and it's otherwise too close to tell if one is within that margin. Signs are counted likewise. A percentage is null where the mean size is within the margin. Agreement between methods doesn't show that they're right.", "quantities": [{"quantity": "the relaxation volume with the Fermi level tied to the valence band's edge, in Å³", "methods_and_checks": ["Plane-wave PAW DFT, from supercells' stresses, with each method on its own lattice. Against measurements, and as a share of their mean size, HSE06 missed the volumes of 12 dopants in Si, Ge, GaAs and diamond by 20% on average, the pressure shifts of 16 levels in Si, Ge, GaAs and InP by 19%, and the traceless dipoles of 6 defects in Si and diamond by 26%, with every clear sign right. Most of those levels' shifts are largely the band's own. No other host was checked, and so no oxide or nitride."], "members": [{"member": "Be on a site of Si", "HSE06": 9.2, "DD-r²SCAN": 9.4, "r²SCAN": 9.3}, {"member": "Mg on a site of Si", "HSE06": 17.8, "DD-r²SCAN": 17.8, "r²SCAN": 17.9}, {"member": "a vacancy of Si", "HSE06": 7.8, "DD-r²SCAN": 7.9, "r²SCAN": 8.0}], "agreement": {"margin": 0.7, "all methods": {"on_each_member's_sign": {"agree": 3, "disagree": 0}, "on_each_pair's_order": {"agree": 3, "disagree": 0}}, "DD-r²SCAN against HSE06": {"on_each_member's_sign": {"agree": 3, "disagree": 0}, "on_each_pair's_order": {"agree": 3, "disagree": 0}, "mean_difference": 0.1, "mean_absolute_difference_as_percent_of_the_mean_size": 0.9, "mean_absolute_difference_in_changes_between_members_as_percent_of_their_mean_size": 2.0}, "r²SCAN against HSE06": {"on_each_member's_sign": {"agree": 3, "disagree": 0}, "on_each_pair's_order": {"agree": 3, "disagree": 0}, "mean_difference": 0.133, "mean_absolute_difference_as_percent_of_the_mean_size": 1.1, "mean_absolute_difference_in_changes_between_members_as_percent_of_their_mean_size": 1.0}}}]}